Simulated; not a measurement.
{"title": "Diffusion of I through Ni₃Si, as an interstitial", "series": ["I in silicides, between the sites", "Light impurities in Ni₃Si, between the sites"], "method": "Plane-wave PAW DFT in VASP 6.6.1, in a neutral periodic cell of the ideal crystal, of fixed size, with no spin–orbit coupling. The supercells have no spin, though PBEsol tested the guest's main structures for a moment. The learned potentials PET-MAD-S 1.6 and PET-OMat-S 1.0 proposed structures and shaped the optimiser's steps, and give none of the values. r²SCAN relaxed them with quicker settings: a coarse 2×2×2 k-mesh, a smearing of 0.2 eV, a cutoff of 400 eV, and softer PAW datasets, some with fewer semicore shells. Those also gave the guest's force constants, by central differences with the host held still. Its final energies are single points at 500 eV, with the recommended or harder datasets, on a 6×6×6 mesh in the coarse mesh's density (Harris's energy), extrapolated from a smearing of 0.1 eV to none. For those each structure was given any symmetry that it had within 0.1 Å, and stretched to those datasets' lattice, which was relaxed at 800 eV. r²SCAN+rVV10, PBEsol and RPBE gave single points at those structures on the coarse mesh, stretched to each one's own lattice (for r²SCAN+rVV10 only to first order, by the pressure), and take r²SCAN's correction for the mesh and its force constants. Each relaxed its own gases and elements.", "search": "Between them the potentials found 57 forms and tried 337 paths. r²SCAN's runs on those that could matter numbered 95 for single points, 5 for relaxations and 3 for searches for saddles. Each new saddle that converged was followed down to its ends. Twenty random cases were searched again, harder and from another seed but with the same potentials. They gave no path that was over 0.02 eV (1%) lower. The guest may push out a host atom that stays near, but the crystal has no other defect. In a real film, grain boundaries are often much faster than the lattice.", "definitions": "A migration barrier is the highest saddle of the lowest path found on which the guest can travel without end in those directions, over its lowest form. Directions are on the conventional cell's three axes. The diffusivity is a lone interstitial's, from harmonic transition-state theory for each hop found, summed over the crystal's network of them. It counts only the guest's own vibrations, and leaves out the host's, tunnelling, recrossing, expansion, melting and changes of phase. The theory fails where a barrier is under a few kT, and an error of 0.1 eV is 0.75 decades at 400 °C. The activation energy and D₀ are those of the tangent to ln D against 1/kT. The permeability is the interstitials' steady flux times a film's thickness, with 1 bar of each named gas on one side and no guest on the other. It assumes a dilute solution, surfaces in equilibrium with the gases, and that no compound of the guest forms, so under a reactive gas it's only a coefficient, to be scaled down to the guest's real activity. A relaxation volume is the defect's swelling of the crystal at a fixed shape: the rise in the cell's pressure times its volume, over the bulk modulus for an even scaling of the perfect crystal. A free crystal's can differ much where the crystal is anisotropic or its atoms shift under pressure, and a small one even in sign. The strain energy is roughly what the even swelling would release, and hasn't been taken off.", "known_errors": "We found no sound measurement for this sort of guest and host, so these values are unchecked. In tests, a still finer mesh moved barriers by up to 0.04 eV (3%) in eight cases, harder datasets at 600 eV by up to 0.01 eV (1%) in six, and a self-consistent density by as much in five. The fine mesh's own correction can be 0.2 eV (about 10%), so the path that the coarse one chose may not be quite the lowest. The cell's size wasn't tested. Relaxation volumes come from the coarse mesh, and were up to 12% off for five interstitials, and probably about 20% for copper's vacancy, though one doubtful test gave 50%. A hop that seemed to lie well under the highest had only one single point, which can miss its top.", "doubts": ["Some of these results are doubtful; see the notes after them."], "host": {"name": "Ni₃Si", "structure": "Cu₃Au type", "space_group": "Pm-3m (221)", "r²SCAN lattice constants, Å": [3.466, 3.466, 3.466], "r²SCAN bulk modulus, under a uniform stretch with no relaxation, GPa": 239, "supercell": "108 sites, about 10 Å or more from their images", "formation energy, eV per atom": {"r²SCAN": -0.44, "r²SCAN+rVV10": -0.46, "PBEsol": -0.53, "RPBE": -0.43}, "r²SCAN mean Bader charges, e": {"Ni": -0.16, "Si": 0.47}}, "traps": "In r²SCAN, the Ni vacancy binds this guest by 4.40 eV. That vacancy isn't a plain one: with the guest a host atom takes another element's site. In r²SCAN, the Si vacancy binds this guest by 6.95 eV. With vacancies in equilibrium, r²SCAN has at most about 10^-22 of the guests as interstitials at 400 °C. So a measured diffusivity would be that much lower, unless the guest moves faster with vacancies, which wasn't calculated. Such traps lower the effective diffusivity, but not the steady permeation by interstitials.", "values": {"migration barrier in all three dimensions, eV": {"static": {"r²SCAN": 2.08, "r²SCAN+rVV10": 2.13, "PBEsol": 2.0, "RPBE": 1.79}, "with zero-point energies": {"r²SCAN": 2.08, "r²SCAN+rVV10": 2.12, "PBEsol": 1.99, "RPBE": 1.78}}, "agreement": "r²SCAN, r²SCAN+rVV10, PBEsol and RPBE put the lowest static barrier from 1.79 to 2.13 eV, a spread of 16% of r²SCAN's value.", "directions": "At its barrier, travel in all three dimensions is by separate channels or layers that run different ways, and one guest keeps to one of them. They meet 2.20 eV over the lowest form, in r²SCAN with the quicker settings.", "diffusivity": {"log₁₀ D, with D in m²/s": {"100 °C": {"r²SCAN": -36.1, "r²SCAN+rVV10": -36.7, "PBEsol": -35.0, "RPBE": -32.1}, "400 °C": {"r²SCAN": -23.6, "r²SCAN+rVV10": -24.0, "PBEsol": -23.0, "RPBE": -21.4}, "800 °C": {"r²SCAN": -17.8, "r²SCAN+rVV10": -18.1, "PBEsol": -17.5, "RPBE": -16.4}}, "activation energy at 400 °C, eV": {"r²SCAN": 2.07, "r²SCAN+rVV10": 2.12, "PBEsol": 1.98, "RPBE": 1.78}, "log₁₀ D₀ at 400 °C, with D₀ in m²/s": {"r²SCAN": -8.1, "r²SCAN+rVV10": -8.1, "PBEsol": -8.2, "RPBE": -8.1}}, "log₁₀ of the permeability, in atoms m⁻¹ s⁻¹": {"under I₂": {"100 °C": {"r²SCAN": -117.9, "r²SCAN+rVV10": -117.2, "PBEsol": -108.9, "RPBE": -104.4}, "400 °C": {"r²SCAN": -57.7, "r²SCAN+rVV10": -57.3, "PBEsol": -52.7, "RPBE": -50.2}, "800 °C": {"r²SCAN": -29.6, "r²SCAN+rVV10": -29.4, "PBEsol": -26.6, "RPBE": -24.9}}, "under HI and H₂": {"100 °C": {"r²SCAN": -119.6, "r²SCAN+rVV10": -118.8, "PBEsol": -110.7, "RPBE": -105.6}, "400 °C": {"r²SCAN": -58.8, "r²SCAN+rVV10": -58.4, "PBEsol": -53.9, "RPBE": -51.0}, "800 °C": {"r²SCAN": -30.5, "r²SCAN+rVV10": -30.2, "PBEsol": -27.5, "RPBE": -25.6}}}}, "the lowest form, in r²SCAN": {"form": "The guest is on a site of Si, 0.02 Å from its centre. Site with no atom of its own within 0.7 Å: Ni (4.2 Å from the guest). An atom of Ni (4.0 Å from the guest) lies off the sites, or shares one. An atom of Si (4.7 Å from the guest) lies off the sites, or shares one.", "guest's nearest atoms' distances, Å": {"Ni": [2.42, 2.52, 2.53, 2.53, 2.54, 2.55, 2.55, 2.56, 2.57, 2.59, 2.64, 2.69]}, "guest's Bader charge, e": 0.01, "guest's Bader volume, Å³": 16.8, "quanta of the guest's vibrations, meV": [18, 20, 22], "relaxation volume, Å³": 32.1, "strain energy of the fixed cell, eV": 0.68, "atoms around the guest (x y z from it, Å)": "Ni -1.89 1.51 -0.16; Ni 1.77 0.00 1.79; Ni -0.01 -1.79 1.79; Ni -1.83 -0.04 1.75; Ni 1.81 1.78 -0.01; Ni 0.02 -1.79 -1.80; Ni 1.82 -0.01 -1.79; Ni 1.83 -1.80 0.00; Ni 0.01 1.79 -1.84; Ni -1.78 -1.88 -0.05; Ni -1.79 -0.03 -1.94; Ni -0.07 1.97 1.83; Si 0.07 -3.46 -0.01; Si 0.03 -0.03 3.48; Si 0.03 -0.02 -3.49"}, "the highest saddle for travel in all three dimensions, in r²SCAN": {"on a hop in which": "an atom of Ni moves 1.06 Å and the guest moves 0.95 Å", "form": "The guest lies 1.06 Å from the nearest site, which is one of Ni. Site with no atom of its own within 0.7 Å: Ni (1.1 Å from the guest). An atom of Ni (2.2 Å from the guest) lies off the sites, or shares one.", "guest's nearest atoms' distances, Å": {"Ni": [2.19, 2.26, 2.35, 2.47, 2.51, 2.51, 2.85, 2.85], "Si": [2.52, 2.52]}, "guest's Bader charge, e": -0.21, "guest's Bader volume, Å³": 17.2, "quanta of the guest's vibrations, meV": [21, 25, 30], "relaxation volume, Å³": 36.6, "strain energy of the fixed cell, eV": 0.89, "atoms around the guest (x y z from it, Å)": "Ni 0.00 2.14 -0.47; Ni 0.00 -0.80 2.11; Ni 0.00 -0.80 -2.21; Ni 0.00 -2.45 -0.27; Ni -1.74 1.06 1.47; Ni 1.74 1.06 1.47; Si -2.33 -0.88 -0.34; Si 2.33 -0.88 -0.34; Ni -1.73 1.04 -2.01; Ni 1.73 1.04 -2.01; Ni 0.00 2.88 1.66; Ni -1.76 -2.43 1.44; Ni 1.76 -2.43 1.44"}, "path": {"about": "These hops can be repeated without end, with any steps between forms that differ by under 0.35 Å, which are taken to have no barrier and aren't listed. Energies here are r²SCAN's with the quicker settings, which can be 0.1 eV or more off, over form A, which is the lowest. A form with no energy wasn't fully relaxed in DFT, and its shape may be a learned potential's. A is in none of these hops, so the barrier includes their forms' height over it, and reaching them from A may cost more.", "forms": {"A": {"energy, eV": 0.0, "form": "The guest is on a site of Si, 0.02 Å from its centre. Site with no atom of its own within 0.7 Å: Ni (4.2 Å from the guest). An atom of Ni (4.0 Å from the guest) lies off the sites, or shares one. An atom of Si (4.7 Å from the guest) lies off the sites, or shares one.", "guest's nearest atoms' distances, Å": {"Ni": [2.42, 2.52, 2.53, 2.53, 2.54, 2.55, 2.55, 2.56, 2.57, 2.59, 2.64, 2.69]}}, "B": {"energy, eV": null, "form": "The guest is on a site of Ni, 0.01 Å from its centre. Site with no atom of its own within 0.7 Å: Ni (3.5 Å from the guest). An atom of Ni (2.4 Å from the guest) lies off the sites, or shares one. An atom of Ni (4.4 Å from the guest) lies off the sites, or shares one.", "guest's nearest atoms' distances, Å": {"Ni": [2.35, 2.47, 2.48, 2.53, 2.53, 2.53, 2.54, 2.74, 2.74], "Si": [2.76, 2.76, 2.83, 2.83]}}, "C": {"energy, eV": null, "form": "The guest is on a site of Ni, 0.24 Å from its centre. Site with no atom of its own within 0.7 Å: Ni (2.7 Å from the guest). An atom of Ni (2.3 Å from the guest) lies off the sites, or shares one. An atom of Ni (3.4 Å from the guest) lies off the sites, or shares one.", "guest's nearest atoms' distances, Å": {"Ni": [2.28, 2.39, 2.43, 2.49, 2.49, 2.59, 2.6, 2.63], "Si": [2.67, 2.67, 2.93, 2.93]}}, "D": {"energy, eV": null, "form": "The guest lies 1.18 Å from the nearest site, which is one of Ni. Sites with no atom of their own within 0.7 Å: Ni (1.2 Å from the guest), Ni (1.5 Å from the guest). An atom of Ni (2.2 Å from the guest) lies off the sites, or shares one. An atom of Ni (2.2 Å from the guest) lies off the sites, or shares one.", "guest's nearest atoms' distances, Å": {"Ni": [2.2, 2.25, 2.35, 2.42, 2.53, 2.53], "Si": [2.51, 2.51]}}, "E": {"energy, eV": null, "form": "The guest is on a site of Ni, 0.08 Å from its centre. Site with no atom of its own within 0.7 Å: Ni (3.5 Å from the guest). An atom of Ni (3.7 Å from the guest) lies off the sites, or shares one. An atom of Ni (3.7 Å from the guest) lies off the sites, or shares one.", "guest's nearest atoms' distances, Å": {"Ni": [2.41, 2.41, 2.45, 2.45, 2.54, 2.55, 2.62, 2.62], "Si": [2.75, 2.75, 2.76, 2.76]}}}, "hops": [{"from": "B", "to": "C", "top, eV": null, "note": "No saddle was shown to join these forms. The path is a learned potential's or a straight one, which DFT checked only by single points."}, {"from": "C", "to": "D", "in which": "an atom of Ni moves 1.06 Å and the guest moves 0.95 Å", "top, eV": 2.06}, {"from": "D", "to": "C", "in which": "an atom of Ni moves 1.06 Å and the guest moves 0.95 Å", "top, eV": 2.06}, {"from": "C", "to": "E", "top, eV": null, "note": "No saddle was shown to join these forms. The path is a learned potential's or a straight one, which DFT checked only by single points."}, {"from": "E", "to": "C", "top, eV": null, "note": "No saddle was shown to join these forms. The path is a learned potential's or a straight one, which DFT checked only by single points."}, {"from": "C", "to": "B", "top, eV": null, "note": "No saddle was shown to join these forms. The path is a learned potential's or a straight one, which DFT checked only by single points."}]}, "notes_on_the_results": {"doubts": ["In the lowest interstitial at least one of the host's atoms has left its own site, which may take a high barrier. The values assume that such an atom stays near, though it may go off altogether and leave the guest with a vacancy.", "With the lowest interstitial the whole cell distorts (its far half by 0.11 Å), so its energy may depend much on the cell's size.", "The fixed cell holds 0.68 eV of strain with the lowest interstitial, and in a larger one its energy would probably be lower by half of that or more.", "The fixed cell holds 0.89 eV of strain with the highest saddle, and in a larger one its energy would probably be lower by half of that or more.", "At a limiting saddle it's mostly the host's atoms that move, so its prefactor assumes a quantum of 20 meV for them."]}, "run_times": ["a perfect crystal, relaxed in r²SCAN in VASP, 4 runs (1 to 4 atoms): 64 to 166 s each on 32 vCPUs (AMD EPYC, Intel Xeon).", "a perfect crystal, relaxed in PBEsol in VASP, 3 runs (1 to 4 atoms): 35 to 103 s each on 32 vCPUs (AMD EPYC, Intel Xeon).", "a perfect crystal, relaxed in RPBE in VASP, 3 runs (1 to 4 atoms): 33 to 78 s each on 32 vCPUs (AMD EPYC, Intel Xeon).", "a perfect crystal, relaxed in r²SCAN+rVV10 in VASP, 3 runs (1 to 4 atoms): 77 to 178 s each on 32 vCPUs (AMD EPYC, Intel Xeon).", "a reference gas, relaxed in r²SCAN in VASP, with its vibrations, 3 runs (2 atoms): 191 to 381 s each on 16 vCPUs (AMD EPYC, Intel Xeon).", "a reference gas, relaxed in PBEsol in VASP, with its vibrations, 3 runs (2 atoms): 65 to 195 s each on 16 vCPUs (AMD EPYC).", "a reference gas, relaxed in RPBE in VASP, with its vibrations, 3 runs (2 atoms): 65 to 102 s each on 16 vCPUs (AMD EPYC).", "a reference gas, relaxed in r²SCAN+rVV10 in VASP, with its vibrations, 3 runs (2 atoms): 435 to 550 s each on 16 vCPUs (AMD EPYC, Intel Xeon).", "single points in r²SCAN and r²SCAN+rVV10 in VASP, with Bader charges by critic2, and r²SCAN's levels on the fine mesh, 6 runs (108 to 109 atoms): 1,891 to 12,711 s each on 32 vCPUs (AMD EPYC).", "a PBEsol single point in VASP, on the coarse mesh, 6 runs (108 to 109 atoms): 608 to 871 s each on 16 vCPUs (AMD EPYC, Intel Xeon).", "a RPBE single point in VASP, on the coarse mesh, 6 runs (108 to 109 atoms): 456 to 1,193 s each on 16 vCPUs (AMD EPYC, Intel Xeon).", "a search for forms and paths with the learned potential PET-MAD-S 1.6, which only proposes structures (109 atoms): 2,929 s on 8 vCPUs (AMD EPYC).", "a search for forms and paths with the learned potential PET-OMat-S 1.0, which only proposes structures (109 atoms): 3,465 s on 8 vCPUs (AMD EPYC).", "the choice of the next runs, with any further paths from the learned potential PET-MAD-S 1.6, 24 runs: 5 to 46 s each on 4 vCPUs (AMD EPYC, Intel Xeon).", "a r²SCAN single point in VASP, to screen a proposed structure, 95 runs (109 atoms): 561 to 1,714 s each on 16 vCPUs (AMD EPYC, Intel Xeon).", "a r²SCAN relaxation in VASP, with the guest's force constants, 5 runs (109 atoms): 1,530 to 2,186 s each on 32 vCPUs (AMD EPYC, Intel Xeon).", "a r²SCAN search for a saddle in VASP, with the guest's force constants and a descent to its ends, 3 runs (109 atoms): 2,732 to 5,538 s each on 32 vCPUs (AMD EPYC).", "PBEsol single points in VASP, with and without spin, 2 runs (109 atoms): 1,409 to 1,659 s each on 16 vCPUs (AMD EPYC, Intel Xeon)."]}